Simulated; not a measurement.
{"formula": "Mn6Si5", "space_group": "Ibam", "property": "plasma frequency and Fermi velocity", "method": {"name": "r²SCAN", "program": "The DFT code and BoltzTraP2 26.3.1", "known_error": "In our tests on 28 metals, its plasma frequencies missed the measured ones by 13% in the median and were mostly too high, most of all in the magnets Fe and FeSn, at 1.7 and 2.6 times the measured."}, "notes": ["BoltzTraP2 interpolated the bands from 2392 irreducible k-points. The sums over the Fermi surface are at 300 K, without spin–orbit coupling. The plasma frequency is Drude's, unscreened. All electrons are taken to have one mean free path λ, which isn't calculated. Correlations that make electrons heavier are left out.", "These are the figures of the magnetic order that is given, and can change much with that order.", "The remaining notes are on the crystal's structure and ground state.", "r²SCAN can give a metal moments that are too large, or that the real one lacks, and can choose the wrong order.", "r²SCAN's large moments on Mn made several metals' volumes over 5% too large in our tests."], "values": {"plasma_frequency_eV": 2.49, "rms_fermi_velocity_1e5_m_per_s": 3.12, "resistivity_times_mean_free_path_1e-16_ohm_m2": 27.8, "lowest_plasma_frequency_eV": 2.35, "highest_plasma_frequency_eV": 2.71, "resistivity_times_mean_free_path_along_best_axis_1e-16_ohm_m2": 22.9, "resistivity_times_mean_free_path_along_worst_axis_1e-16_ohm_m2": 31.8, "spin_polarisation_of_current_percent": 42}, "structure": {"cell": {"a": 7.22, "b": 15.606, "c": 4.812}, "sites": [["Mn", "8g", 0, 0.3104, 0.25], ["Mn", "8j", 0.1061, 0.1446, 0], ["Mn", "8j", 0.2469, 0.4333, 0], ["Si", "4a", 0, 0, 0.25], ["Si", "8j", 0.0924, 0.5655, 0], ["Si", "8j", 0.2061, 0.7844, 0]], "relaxed_in": "r²SCAN", "starting_structure": "a guess, made by putting other elements into another crystal's structure, and relaxing or resizing it with learned potentials"}, "ground_state": {"method": "r²SCAN", "program": "dft", "energy_above_hull_meV_per_atom": 8, "magnetic_order": "ferromagnetic"}, "notes_on_the_results": {"notes": ["The plasma frequency is 2.71 eV along c, 2.39 along b and 2.35 along a, with a root mean square of 2.49.", "The resistivity times λ is 22.9 × 10⁻¹⁶ Ω m² along c, 30.5 along a and 31.8 along b, with a harmonic mean of 27.8.", "The mean plasma frequency is 2.10 eV for the majority spin and 1.33 eV for the minority spin, which add in squares. In these sums the two spins have 0.13 and 0.17 states per eV and atom, with root-mean-square velocities of 4.06 and 2.20 × 10⁵ m/s. With one relaxation time, the current's spin polarisation is 42%, in favour of the majority spin."]}, "run_times": {"this_property": ["r²SCAN single point with band energies, 23 runs (22 atoms, 320 k-points, spin-polarised): from 36 s (bands at 65 k-points) to 1.8 min (bands at 299 k-points) on 16 vCPUs (AMD EPYC), summing to 26 min.", "BoltzTraP2, band interpolation and Boltzmann transport, 5 runs (22 atoms): from 5 s (17 bands, 65 irreducible k-points) to 34 s (18 bands, 2,392 irreducible k-points) on 4 vCPUs (AMD EPYC), summing to 60 s.", "Together these used 7.1 vCPU-hours."]}}